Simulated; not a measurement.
{"material": "I4/mcm Mo₅Si₃(101) on R-3 ZnPdF₆(01-12)", "family": "metals on semiconductors and insulators", "design": {"substrate": "ZnPdF6", "film": "Mo5Si3", "fit": 1}, "method": "One abrupt interface between two stoichiometric slabs in vacuum, at 0 K, with the film strained to the substrate. Indices are on the axes of each space group's standard setting. Each crystal was relaxed beforehand in r²SCAN+rVV10 in VASP. The learned potential PET-MAD ranked its faces and endings, and with D3 chose the arrangement, and but for magnetic metals and some other magnets set the film's thinning and inner displacements and each slab's far face, which DFT holds as they are. r²SCAN+rVV10 in our DFT code (PAW, 480 eV, dipole correction) relaxed up to 6 Å on each side of the interface, and the same atoms of each slab alone, for up to three pairs of endings. The values are those of the pair with the highest work of separation less the cost of its two cuts, which is the potential's less what the bare slabs gain in DFT. Band edges are those of the unstrained bulk crystals in HSE06, plus any spin–orbit shift from r²SCAN in VASP, lined up by the atoms' potentials in each slab's middle, and followed to the interface along any field there.", "check_against_measurements": {"summary": "The barriers were compared with published measurements on 249 pairs, whatever face was measured and with a pair's two barriers related by its measured gap, and were 0.45 eV off for electrons and 0.53 for holes (root mean square), with the largest misses on wide gaps. Their differences between two substrates under one metal beat predicting none, though for electrons only narrowly without the gaps of over 5 eV, but those between two metals on one substrate didn't: they were 0.44 eV off against 0.38, though 70% of those measured at 0.2 eV or more had the right sign. The works were compared with those of 62 pairs, mostly from liquid drops on ceramics or glass and then raised by 28% (the median by which the solid metals' calculated surface energies exceed their liquids' measured surface tensions), and were 0.76 J/m² too high on average, most of all on nitrides, SiC and diamond, and their differences were worse than predicting none (1.04 against 0.54 J/m²). The dipole is unchecked. Where two metals' barriers were calculated to differ by 0.65 eV or more, the measured difference was typically a third of that, so a ranking of metals is the calculation's, and may not hold in real contacts. The 25 electron barriers that were calculated at 0.6 eV or less, with 1.5 eV or more for holes, were 0.5 eV too low on average. About a fifth of the library was added after this comparison: most of its magnets, ordered alloys and semimetals, every crystal of over 24 atoms, and those with Pr, Nd or a noble gas. Eleven electron barriers with those metals, seven of them Cr's, were then 0.77 eV off, or 0.43 without Cr on BN, which was 2.2 eV too low. Three more were stopped unfinished.", "properties": {"electron barrier": {"bar": "missed, with an error in a change of substrate of 0.63 eV, against a bar of 0.40 and 1.31 for predicting no change", "least_change_taken_as_resolved": "0.65 eV"}, "hole barrier": {"bar": "missed, with an error in a change of substrate of 0.80 eV, against a bar of 0.40 and 1.71 for predicting no change", "least_change_taken_as_resolved": "0.8 eV"}}, "failed": {"a barrier's change between two metals on one substrate": "an error of 0.44 eV, against a bar of 0.40 and 0.38 for predicting no change", "work of separation": "an error in a change of 1.04 J/m², against a bar of 0.45 and 0.54 for predicting no change"}}, "known_limit": "Against measurements of liquid metals on crystals with a gap, this method's works of separation did worse than predicting no change. They are those of ideal, clean faces, and can be many times the measured ones, above all on diamond, SiC and nitrides. Our DFT code often warns that a k-mesh, which is shifted off Γ, lacks the crystal's symmetry. For 107 bulk crystals with that warning, the HSE06 gaps were within 0.1 eV of VASP's. Its effect on the slabs is untested.", "warnings": ["Nothing tests how far the two crystals would react in time, or whether this interface could be grown. Other faces, endings or oxygen contents can give very different values."], "caution": "Some of these results are doubtful; see the notes after them.", "substrate": {"formula": "ZnPdF6", "space_group": "R-3", "lattice_lengths_A": [4.864, 4.864, 13.649], "face": "(01-12)", "cells_in_the_ending": 1, "outer_planes_before_relaxing": "F, F₂ at 1.2 Å, ZnPd at 1.7 Å, F₂ at 2.3 Å (the cut goes through a plane of F₂, and leaves it partly filled, with F)", "on_the_relaxed_bare_face": "each element's outermost atom lies at a depth of 0.0 Å for F, 1.7 Å for Pd and 1.9 Å for Zn", "hse06_gap_eV": 3.9, "r2scan_rvv10_gap_without_spin_orbit_coupling_eV": 2.19, "spin_orbit_coupling_included": true, "bare_ionisation_energy_eV": 11.02, "bare_electron_affinity_eV": 7.11}, "film": {"formula": "Mo5Si3", "space_group": "I4/mcm", "lattice_lengths_A": [9.634, 9.634, 4.892], "face": "(101)", "cells_in_the_ending": 1, "outer_planes_before_relaxing": "Mo, Mo at 0.7 Å, MoSi at 1.2 Å, Mo₂Si at 1.5 Å", "on_the_relaxed_bare_face": "each element's outermost atom lies at a depth of 0.0 Å for Mo and 0.6 Å for Si", "note": "The lattice lengths are the unstrained crystal's, and the bare levels the strained film's.", "bare_work_function_eV": 4.26}, "fit": "1 cell of Mo₅Si₃(101) on 2 of ZnPdF₆(01-12), with [11-1] along [20-2-1], in 52.0 Å² and 144 atoms; the film is strained by +1.0% and −1.0% in the plane and +0.2% along its normal", "values": {"electron_barrier_eV": 0.49, "hole_barrier_eV": 3.41, "work_of_separation_J_per_m2": 3.83, "shortest_distance_across_A": 1.64, "interface_dipole_eV": -3.34}, "standard_errors": {"work_of_separation_J_per_m2": 0.11, "electron_barrier_eV": 0.15, "hole_barrier_eV": 0.15, "interface_dipole_eV": 0.03, "shortest_distance_across_A": 0.03}, "definitions": {"electron_barrier_eV": "The substrate's conduction edge less the Fermi level.", "hole_barrier_eV": "The Fermi level less the substrate's valence edge.", "work_of_separation_J_per_m2": "The energy to part the interface into two relaxed slabs, with the film still strained.", "shortest_distance_across_A": "The shortest distance between an atom of the substrate and one of the film.", "interface_dipole_eV": "How far joining raises the film's levels against the substrate's, from where a common vacuum level puts them.", "standard_errors": "Rough allowances for tied endings, a field in a slab, charge in r²SCAN's bands or a semimetal's gap on the k-mesh. They aren't statistical, and leave out the method's own error."}, "search": ["the learned potential PET-MAD, with D3's dispersion, relaxed 96 placings of 3 pairs of endings, and has a work of separation of 4.16 J/m² for this one", "ZnPdF₆ ends, before relaxing and in one cell of its face, in F, F₂ at 1.2 Å, ZnPd at 1.7 Å, F₂ at 2.3 Å (the cut goes through a plane of F₂, and leaves it partly filled, with F)", "Mo₅Si₃ ends, before relaxing and in one cell of its face, in Mo, Mo at 0.7 Å, MoSi at 1.2 Å, Mo₂Si at 1.5 Å"], "other_endings": ["in the same DFT with Mo₅Si₃ ending in Mo, MoSi at 0.5 Å, Mo₂Si at 0.8 Å, Si at 1.1 Å, which ranks 0.09 J/m² behind: electron barrier 0.79 eV, hole barrier 3.11 eV, dipole −3.41 eV and work of separation 3.60 J/m², with a bare work function of 4.50 eV for Mo₅Si₃ and Si–F nearest across (its joined cell's furthest atom, of F, moved 3.44 Å; less sure, for a rearranged joined cell and the start of a reaction or of mixing)", "in the same DFT with Mo₅Si₃ ending in MoSi, Mo₂Si at 0.4 Å, Si at 0.7 Å, Mo at 1.1 Å, which ranks 0.20 J/m² behind: electron barrier 0.74 eV, hole barrier 3.16 eV, dipole −3.35 eV and work of separation 3.63 J/m², with a bare work function of 4.51 eV for Mo₅Si₃ and Si–F nearest across (its joined cell's furthest atom, of F, moved 2.76 Å; less sure, for a rearranged joined cell and the start of a reaction or of mixing)", "another pair of endings ties with the first, in this ranking or in the potential's alone, so its values could have come first"], "bonding": "shortest distance across 1.64 Å (Si–F, the film's atom first); contacts within 1.17 times their covalent radii and 0.7 Å of both atoms' shortest: Si–F 1.9 per nm² at 1.64 Å, Mo–F 15.4 per nm² at 1.98–2.33 Å", "structure": {"cell_A": [[4.864, 5.347, 0.0], [-4.864, 5.347, 0.0], [0.0, 0.0, 48.0]], "symbols": "F F F Zn Pd F F F F F F Zn Pd F F F F F F Zn Pd F F F F F F Zn Pd F F F F F F Zn Pd F F F F F F Zn Pd F F F F F F Zn Pd F F F F F F Zn Pd F F F F F F Zn Pd F F F F F F Zn Pd F F F F F F Zn Pd F F F F F F Zn Pd F F F Si Mo Mo Si Mo Si Mo Mo Si Mo Mo Si Mo Si Mo Mo Si Mo Mo Si Mo Si Mo Mo Si Mo Mo Si Mo Si Mo Mo Si Mo Mo Si Mo Si Mo Mo Si Mo Mo Si Mo Si Mo Mo", "substrate_atoms": 96, "positions_from_the_learned_potential_A": [[0.7, 2.52, 6.68], [-1.56, 8.68, 7.83], [-0.88, 6.02, 7.82], [2.5, 4.96, 8.57], [-0.01, 2.31, 8.38], [0.83, 3.96, 8.92], [-3.33, 6.63, 8.91], [-0.75, 7.42, 10.19], [3.25, 4.76, 10.37], [-3.97, 5.49, 11.48], [1.63, 2.87, 11.51], [-0.01, 1.85, 12.04], [2.44, 4.52, 12.09], [-1.64, 6.17, 12.64], [-0.87, 8.9, 12.65], [1.66, 4.28, 13.83], [0.77, 1.62, 13.92], [-1.56, 7.69, 15.09], [4.07, 5.07, 15.11], [2.43, 4.05, 15.66], [0.0, 1.38, 15.66], [0.8, 3.04, 16.22], [-3.3, 5.77, 16.24], [-0.77, 6.49, 17.41], [3.2, 3.83, 17.5], [0.87, 4.55, 18.67], [1.64, 1.94, 18.69], [-0.0, 0.92, 19.25], [2.43, 3.59, 19.25], [3.23, 5.25, 19.81], [-0.87, 7.98, 19.82], [1.66, 3.36, 20.99], [-4.1, 6.04, 21.09], [-1.56, 6.77, 22.26], [-0.8, 9.5, 22.28], [2.42, 3.14, 22.76], [-0.0, 0.47, 22.82], [0.82, 2.11, 23.42], [1.53, 4.8, 23.48], [-0.67, 5.61, 24.69], [-1.75, 8.19, 24.71], [-0.41, 4.36, 27.66], [-3.45, 6.39, 26.09], [4.59, 5.4, 26.3], [2.08, 2.87, 26.43], [2.76, 4.69, 26.71], [-0.72, 8.62, 28.21], [1.38, 2.8, 28.42], [0.7, 7.86, 6.68], [-1.56, 3.33, 7.83], [3.98, 6.02, 7.82], [-2.36, 4.96, 8.57], [-0.01, 7.66, 8.38], [0.83, 9.31, 8.92], [1.53, 6.63, 8.91], [-0.75, 2.07, 10.19], [-1.61, 4.76, 10.37], [0.89, 5.49, 11.48], [1.63, 8.21, 11.51], [-0.01, 7.19, 12.04], [-2.43, 4.52, 12.09], [3.23, 6.17, 12.64], [-0.87, 3.56, 12.65], [-3.2, 4.28, 13.83], [0.77, 6.96, 13.92], [-1.56, 2.34, 15.09], [-0.8, 5.07, 15.11], [-2.43, 4.05, 15.66], [0.0, 6.73, 15.66], [0.8, 8.39, 16.22], [1.56, 5.77, 16.24], [-0.77, 1.15, 17.41], [-1.66, 3.83, 17.5], [-4.0, 4.55, 18.67], [1.64, 7.28, 18.69], [0.0, 6.27, 19.25], [-2.43, 3.59, 19.25], [-1.64, 5.25, 19.81], [-0.87, 2.63, 19.82], [1.66, 8.7, 20.99], [0.77, 6.04, 21.09], [3.3, 6.77, 22.26], [-0.8, 4.15, 22.28], [-2.42, 3.15, 22.79], [-0.0, 5.78, 22.84], [0.81, 7.41, 23.61], [-3.33, 4.8, 23.45], [3.96, 5.62, 24.52], [-1.62, 3.02, 24.64], [0.68, 9.01, 25.93], [0.6, 6.6, 27.24], [-0.12, 7.27, 25.52], [-2.16, 3.24, 26.48], [-3.42, 5.68, 28.61], [-0.8, 1.45, 27.69], [-2.83, 3.29, 28.36], [0.94, 3.84, 41.32], [-1.54, 3.28, 41.0], [2.61, 5.68, 41.07], [-2.27, 5.7, 41.18], [-1.63, 8.2, 40.79], [0.92, 7.76, 40.77], [0.5, 1.58, 40.26], [-0.05, 5.62, 39.74], [4.28, 4.82, 39.35], [-2.96, 4.32, 39.03], [2.58, 6.74, 38.95], [-2.22, 6.73, 38.91], [1.88, 3.88, 38.77], [-0.59, 3.42, 38.58], [-0.06, 7.98, 38.18], [0.44, 1.34, 37.53], [0.97, 5.9, 37.1], [-1.49, 5.4, 36.86], [-2.24, 2.51, 36.74], [-2.23, 7.85, 36.74], [3.37, 4.98, 36.65], [-3.89, 4.49, 36.39], [0.45, 3.71, 36.01], [-0.05, 7.75, 35.34], [-0.58, 1.62, 34.95], [-2.97, 6.5, 34.69], [-2.23, 3.6, 34.58], [2.63, 3.6, 34.58], [1.89, 6.06, 34.47], [-0.6, 5.57, 34.22], [-0.05, 10.13, 33.83], [0.46, 3.5, 33.17], [1.0, 8.05, 32.79], [-1.5, 7.56, 32.53], [-2.23, 4.72, 32.35], [2.63, 4.7, 32.4], [-1.49, 1.76, 32.31], [1.02, 1.32, 32.04], [0.46, 5.88, 31.7], [-0.05, 9.93, 31.08], [-0.64, 3.73, 30.67], [1.85, 3.27, 30.47], [-2.06, 5.87, 30.13], [2.62, 5.7, 30.11], [1.88, 8.09, 30.26], [-0.61, 7.89, 29.69], [-0.04, 1.5, 29.59], [0.29, 5.61, 29.02]], "relaxed_positions_A": [[0.7, 2.52, 6.68], [-1.56, 8.68, 7.83], [-0.88, 6.02, 7.82], [2.5, 4.96, 8.57], [-0.01, 2.31, 8.38], [0.83, 3.96, 8.92], [-3.33, 6.63, 8.91], [-0.75, 7.42, 10.19], [3.25, 4.76, 10.37], [-3.97, 5.49, 11.48], [1.63, 2.87, 11.51], [-0.01, 1.85, 12.04], [2.44, 4.52, 12.09], [-1.64, 6.17, 12.64], [-0.87, 8.9, 12.65], [1.66, 4.28, 13.83], [0.77, 1.62, 13.92], [-1.56, 7.69, 15.09], [4.07, 5.07, 15.11], [2.43, 4.05, 15.66], [0.0, 1.38, 15.66], [0.8, 3.04, 16.22], [-3.3, 5.77, 16.24], [-0.77, 6.49, 17.41], [3.2, 3.83, 17.5], [0.87, 4.55, 18.67], [1.64, 1.94, 18.69], [0.0, 0.92, 19.25], [2.43, 3.59, 19.25], [3.23, 5.25, 19.81], [-0.87, 7.98, 19.82], [1.66, 3.36, 20.99], [-4.1, 6.04, 21.09], [-1.56, 6.77, 22.26], [-0.8, 9.5, 22.28], [2.42, 3.14, 22.79], [-0.0, 0.47, 22.82], [0.81, 2.12, 23.4], [1.55, 4.81, 23.47], [-0.67, 5.66, 24.74], [-1.75, 8.21, 24.72], [-0.45, 4.43, 27.58], [-3.48, 6.44, 26.04], [4.6, 5.4, 26.33], [2.05, 2.91, 26.43], [2.74, 4.74, 26.71], [-0.71, 8.61, 28.13], [1.38, 2.89, 28.38], [0.7, 7.86, 6.68], [-1.56, 3.33, 7.83], [3.98, 6.02, 7.82], [-2.36, 4.96, 8.57], [-0.01, 7.66, 8.38], [0.83, 9.31, 8.92], [1.53, 6.63, 8.91], [-0.75, 2.07, 10.19], [-1.61, 4.76, 10.37], [0.89, 5.49, 11.48], [1.63, 8.21, 11.51], [-0.01, 7.19, 12.04], [-2.43, 4.52, 12.09], [3.23, 6.17, 12.64], [-0.87, 3.56, 12.65], [-3.2, 4.28, 13.83], [0.77, 6.96, 13.92], [-1.56, 2.34, 15.09], [-0.8, 5.07, 15.11], [-2.43, 4.05, 15.66], [0.0, 6.73, 15.66], [0.8, 8.39, 16.22], [1.56, 5.77, 16.24], [-0.77, 1.15, 17.41], [-1.66, 3.83, 17.5], [-4.0, 4.55, 18.67], [1.64, 7.28, 18.69], [0.0, 6.27, 19.25], [-2.43, 3.59, 19.25], [-1.64, 5.25, 19.81], [-0.87, 2.63, 19.82], [1.66, 8.7, 20.99], [0.77, 6.04, 21.09], [3.3, 6.77, 22.26], [-0.8, 4.15, 22.28], [-2.38, 3.16, 22.85], [0.01, 5.81, 22.86], [0.88, 7.49, 23.67], [-3.32, 4.84, 23.44], [3.97, 5.63, 24.52], [-1.53, 3.09, 24.67], [0.68, 9.04, 25.92], [0.64, 6.6, 27.24], [-0.09, 7.3, 25.54], [-2.13, 3.32, 26.51], [-3.34, 5.79, 28.52], [-0.75, 1.42, 27.7], [-2.88, 3.37, 28.35], [0.94, 3.83, 41.35], [-1.54, 3.27, 41.03], [2.61, 5.67, 41.1], [-2.27, 5.69, 41.21], [-1.63, 8.19, 40.82], [0.92, 7.75, 40.8], [0.5, 1.57, 40.29], [-0.05, 5.62, 39.77], [4.28, 4.81, 39.38], [-2.96, 4.31, 39.06], [2.58, 6.73, 38.98], [-2.22, 6.72, 38.94], [1.88, 3.87, 38.8], [-0.59, 3.41, 38.61], [-0.06, 7.98, 38.21], [0.44, 1.33, 37.56], [0.97, 5.89, 37.13], [-1.49, 5.39, 36.89], [-2.24, 2.5, 36.77], [-2.23, 7.84, 36.77], [3.37, 4.97, 36.68], [-3.89, 4.48, 36.42], [0.45, 3.7, 36.03], [-0.05, 7.74, 35.36], [-0.58, 1.61, 34.98], [-2.97, 6.49, 34.72], [-2.23, 3.59, 34.61], [2.63, 3.6, 34.6], [1.87, 6.04, 34.5], [-0.61, 5.55, 34.24], [-0.05, 10.13, 33.89], [0.45, 3.48, 33.17], [1.01, 8.08, 32.78], [-1.47, 7.56, 32.58], [-2.23, 4.71, 32.36], [2.64, 4.7, 32.4], [-1.46, 1.77, 32.37], [1.05, 1.34, 32.02], [0.44, 5.87, 31.73], [-0.07, 9.98, 31.05], [-0.62, 3.71, 30.62], [1.89, 3.3, 30.46], [-2.04, 5.88, 30.13], [2.61, 5.75, 30.13], [1.89, 8.14, 30.27], [-0.58, 7.94, 29.62], [-0.0, 1.45, 29.58], [0.28, 5.61, 29.0]], "largest_force_eV_per_A": 0.074}, "notes_on_the_results": {"warnings": ["ZnPdF₆'s bare levels, and so the dipole, are those of its partly filled plane, and may be far from a real surface's. So may the line-up, where the crystals hardly bond.", "The joined cell has rearranged, moving an atom of F in ZnPdF₆ by 2.7 Å, and another search could end elsewhere.", "The crystals have begun to react or mix, and the values include that. These atoms have lost at least half of their shortest bonds to their own crystal, and are bonded to the other: 2 F of ZnPdF₆ (from Zn to Mo), 1 F of ZnPdF₆ (from Pd to Si) and 2 F of ZnPdF₆ (from Pd to Mo)."]}, "run_times": ["structure search with the learned potential PET-MAD and D3 (144 atoms): 485 s on 16 vCPUs (Intel Xeon).", "r²SCAN+rVV10 potentials and edges of a bulk crystal in our DFT code (8 atoms): 8 s on 16 vCPUs (AMD EPYC).", "HSE06 band edges of a bulk crystal in our DFT code (8 atoms): 15 s on 16 vCPUs (AMD EPYC).", "r²SCAN+rVV10 relaxation of a slab in our DFT code, 7 runs (48 to 144 atoms): 45 to 888 s each on 16 vCPUs (Intel Xeon).", "r²SCAN+rVV10 single point of a slab in our DFT code, 3 runs (144 atoms): 649 to 815 s each on 60 vCPUs (Intel Xeon).", "r²SCAN+rVV10 single point of a slab in our DFT code, 4 runs (48 to 96 atoms): 65 to 355 s each on 16 vCPUs (Intel Xeon)."]}